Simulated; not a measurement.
{"film": "amorphous In–Ga–Zn oxide (In:Ga:Zn = 1:2:1)", "defect": "one added F", "series": "Added F atoms in amorphous In–Ga–Zn oxide (In:Ga:Zn = 1:2:1), from site to site", "method": "Plane-wave PAW DFT in our DFT code, at the one k-point (¼, ¼, ¼) and at the film's own fixed lattice. r²SCAN found the structures, with the middle of a smooth cutoff at 330 eV in the searches and then at 540 eV. HSE06, DD-PBE0 and HISS are single points at those structures, at 510 eV. DD-PBE0 has 1/ε∞ = 0.287 of exact exchange, by the film's calculated ε∞, and HISS is a double range-separated hybrid. An even number of electrons was relaxed without spin, and then tested for a lower magnetic state in r²SCAN, but not in the hybrids. \"HSE06, relaxed\" is no single point, but has each structure converged again in HSE06. At each charge DFT relaxed starting structures about the site. Where a first round of those gave a form of the wanted sort, with an even number of electrons, a learned potential proposed more. The lowest form of that sort was taken, which needn't be the lowest in the cell. Where hops were searched, it then settled, step by step, into any lower minimum that it reaches with its charge kept, either over less than 0.2 eV or, if that minimum is no hop away, by a way no higher than its lowest hop. The film wasn't annealed about it. Only the ion F⁻ was searched, between the film's atoms or in the place of an O that it pushes out. The first starts lay within about 3.5 Å of the chosen O, and were followed wherever they relaxed to. A hop moves the defect by over 1.5 Å, or changes which anions are bonded to each other. It keeps its charge all the way, and in r²SCAN has a barrier back of at least 0.15 eV. Ways on which the charge leaves for a band weren't aimed at, and don't count. A move of under 2.5 Å counts only if the ion both loses a metal and gains one. Changing places with an O was hardly searched. A hop may only cross the void that it's in, and leaving that can take several times as much, so the lowest doesn't show how mobile it is. A hop's barrier is r²SCAN's highest saddle over the start, with no zero-point energy or correction for images. Where it has several, those within 0.1 eV of that one were tested too, and some lower ones, as where its prefactor is large. Its rate adds the waiting time over any of them that lengthens the wait by a quarter or more in some method. An untested one may still be the slowest. A rate is along that one way, and counts no time in any minimum but the start. A hop's end may fall further. A single hop may be undone, so these aren't the activation energies of diffusion. Climbing-image nudged elastic bands (NEBs) ran towards the likeliest neighbouring minima. A saddle was sought at each hump, and any that converged was relaxed down both sides, until saddles, or NEBs with no hump, joined the two ends, or a few rounds had run. The lowest hops found are given, with each sort of end in turn. Rates are from harmonic transition-state theory with quantum modes and no thermal expansion, times Skodje and Truhlar's tunnelling factor for a parabolic barrier. A prefactor is one saddle's rate divided by exp(−barrier/kT), so it includes the zero-point energy, which the barrier leaves out. Every method's rate has r²SCAN's prefactor, in which any other mode within 15 cm⁻¹ of zero counts as 15. The modes are the whole cell's, at the lower cutoff. Structures and charges are r²SCAN's. A way that was still unjoined after a few rounds of NEBs was dropped, unless those put it under every joined hop, in which case more were run. In, Ga and Zn count as bonded to O, F or N within 2.65, 2.35 and 2.5 Å, and to Cl within 0.35 more. Two anions are bonded within 2.1 Å, or 2.3 with Cl. A metal's count of O leaves out an added O₂. Its bond to O is broken or made if it passes that length by 0.15 Å on both sides.", "film's_making": "The film is modelled by 8 cubic, periodic and stoichiometric cells of 171 atoms, with no surface and no hydrogen of their own. A learned potential cooled each from a melt, at 10 K/ps from 1,900 to 700 K, at no pressure. r²SCAN relaxed the cells to zero pressure, though a cube keeps a shear stress of about 1 GPa, and aged them: it put a vacancy (neutral, and +2) or a proton at each O, or a hydride beside each metal atom, relaxed, undid that and relaxed again, and kept any form that was over 0.04 eV lower with no O–O or metal–metal bond. A wider search can still find lower ones. A sputtered or ALD film isn't made so, and its structure may differ.", "known_errors": "At 14 sites of seven such defects in two compositions, r²SCAN's search was repeated with about twice the starts and paths. Two, of F and Cl in an O's place, found lower starts and hadn't ended. Of the others' 14 lowest barriers, eight stayed within 0.05 eV, and six fell, by 3 to 23%, so a lower hop is often missed. Converged again in cells four times as large, in r²SCAN at the lower cutoff, 13 barriers moved by 0.06 eV (root mean square; 4% of their mean), and one of them by about 20%. Another, which moves 26 atoms, didn't converge there. At the same structures, 94 r²SCAN barriers, none of them O₂'s, differed in VASP by 0.05 eV (root mean square; 4% of their mean), and the oxide ion's by 9%. Against the RPA at the same structures, 131 barriers of F, Cl, N₂ and the oxide ion differed by 8% in r²SCAN, 4% in HSE06, 5% in DD-PBE0 and 14% in HISS (root mean squares, over their mean of 1.3 eV). These defects' prefactors weren't tested, and nor was the harmonic approximation.", "lab_check": "We know of no measured barrier or rate that is surely this defect's, so these values are unchecked.", "cell": {"atoms": "In18 Ga36 Zn18 O99", "side_Å": 12.88, "film's_density_g/cm³": 5.66}, "site": "cell 2, site 126, an O that was chosen at random, apart from its cell's others", "note_on_the_runs": "A run of rough relaxations has up to four, with the time of all and the steps of the longest.", "run_times": ["rough r²SCAN relaxations of a search, in our DFT code, 12 runs (172 atoms): 121 to 1,742 s each on 4 vCPUs (AMD EPYC, Intel Xeon).", "rough r²SCAN bands, with their saddles and descents, in our DFT code, 33 runs (172 atoms): 207 to 5,526 s each on 4 vCPUs (AMD EPYC, AMD EPYC 9755, Intel Xeon).", "r²SCAN saddle search and single point, in our DFT code, 2 runs (172 atoms): 834 to 844 s each on 8 vCPUs (Intel Xeon).", "single points in HSE06, DD-PBE0, HISS, with the search for lower states, in our DFT code, 4 runs (172 atoms): 40 to 44 s each on one H100.", "HSE06 saddle search and single point, in our DFT code, 2 runs (172 atoms): 31 to 91 s each on one H100.", "r²SCAN relaxation and single point, in our DFT code, 2 runs (172 atoms): 721 to 808 s each on 8 vCPUs (Intel Xeon).", "HSE06 relaxation and single point, in our DFT code, 2 runs (172 atoms): 23 s each on one H100.", "the whole cell's rough r²SCAN force constants, by finite differences, in our DFT code, 4 runs (172 atoms): 210 to 234 s each on one H100.", "single points in r²SCAN, HSE06, DD-PBE0, HISS, with the search for lower states, in our DFT code, 2 runs (172 atoms): 43 to 74 s each on one H100."]}